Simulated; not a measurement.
{"material": "I4₁/a SrWO₄(001) on I-42m NiSi₃P₄(100)", "family": "junctions of semiconductors and insulators", "design": {"substrate": "NiSi3P4", "film": "SrWO4", "fit": 1}, "method": "One abrupt interface between two stoichiometric slabs in vacuum, at 0 K, with the film strained to the substrate. Each crystal was relaxed beforehand in r²SCAN+rVV10 in VASP. The learned potential PET-MAD ranked its faces and endings, and with D3 chose the arrangement, and but for a ferromagnet set the film's thinning and inner displacements and each slab's far face, which DFT holds as they are. r²SCAN+rVV10 in our DFT code (PAW, 480 eV, dipole correction) relaxed up to 6 Å on each side of the interface, and the same atoms of each slab alone, for up to three pairs of endings. The values are those of the pair with the highest work of separation less what its two cuts cost in the potential. Band edges are those of the unstrained bulk crystals in HSE06, plus any spin–orbit shift from r²SCAN in VASP, lined up by the atoms' potentials in each slab's middle, and followed to the interface along any field there.", "check_against_measurements": {"summary": "The valence offsets were compared with published measurements on 103 pairs, whatever face was measured, and the conduction offsets on 40, many of them derived from measured gaps. They were 0.91 and 0.93 eV off (root mean square). Half of the valence offsets were within 0.38 eV, but 19 missed by over 1 eV, and the worst by 3.9 eV. Sorted afterwards, those with a face that is said to be made neutral by a partly filled plane, or with a warning of a field, did no better than predicting no change, and those with a gap of over 6 eV were about 1.2 eV off. The work and the dipole are unchecked. About a fifth of the library was added after this comparison: most of its magnets, ordered alloys and semimetals, every crystal of over 24 atoms, and those with Pr, Nd or a noble gas.", "properties": {"valence offset": {"bar": "missed, with a mean error in a change of 0.92 eV, against a bar of 0.35 and 1.76 for predicting no change", "least_change_taken_as_resolved": "0.95 eV"}, "conduction offset": {"bar": "missed, with a mean error in a change of 0.70 eV, against a bar of 0.35 and 1.42 for predicting no change", "least_change_taken_as_resolved": "0.95 eV"}}}, "warnings": ["Nothing tests whether the two crystals would react, or whether this interface could be grown. Other faces, endings or oxygen contents can give very different values."], "caution": "Some of these results are doubtful; see the notes after them.", "substrate": {"formula": "NiSi3P4", "space_group": "I-42m", "lattice_lengths_A": [5.155, 5.155, 10.338], "face": "(100)", "cells_in_the_ending": 1, "outer_planes_before_relaxing": "P₂, NiSi₃ at 1.3 Å, P₄ at 2.6 Å", "hse06_gap_eV": 0.91, "spin_orbit_coupling_included": false, "bare_ionisation_energy_eV": 5.35, "bare_electron_affinity_eV": 4.43}, "film": {"formula": "SrWO4", "space_group": "I4_1/a", "lattice_lengths_A": [5.406, 5.406, 11.843], "face": "(001)", "cells_in_the_ending": 1, "outer_planes_before_relaxing": "O₂, SrW at 1.0 Å, O₂ at 2.0 Å, O₂ at 3.0 Å", "hse06_gap_eV": 5.95, "spin_orbit_coupling_included": true, "bare_ionisation_energy_eV": 8.33, "bare_electron_affinity_eV": 2.38}, "fit": "2 cells of SrWO₄(001) on 1 of NiSi₃P₄(100), with [100] along [010], in 53.3 Å² and 156 atoms; the film is strained by −4.4% and −4.7% in the plane and +4.6% along its normal", "values": {"valence_offset_eV": -2.63, "conduction_offset_eV": 2.41, "work_of_separation_J_per_m2": 0.35, "shortest_distance_across_A": 2.99, "interface_dipole_eV": 0.35, "alignment": "straddling (type I), with the lower conduction edge in NiSi₃P₄ and the higher valence edge in NiSi₃P₄"}, "standard_errors": {"work_of_separation_J_per_m2": 0.04, "valence_offset_eV": 0.68, "conduction_offset_eV": 0.68, "interface_dipole_eV": 0.84, "shortest_distance_across_A": 0.62}, "definitions": {"valence_offset_eV": "The film's valence edge less the substrate's.", "conduction_offset_eV": "The film's conduction edge less the substrate's.", "work_of_separation_J_per_m2": "The energy to part the interface into two relaxed slabs, with the film still strained.", "shortest_distance_across_A": "The shortest distance between an atom of the substrate and one of the film.", "interface_dipole_eV": "How far joining raises the film's levels against the substrate's, from where a common vacuum level puts them.", "standard_errors": "Rough allowances for tied endings, a field in a slab or charge in r²SCAN's bands. They aren't statistical, and leave out the method's own error."}, "search": ["the learned potential PET-MAD, with D3's dispersion, relaxed 32 placings of 2 pairs of endings, and has a work of separation of 0.25 J/m² for this one", "NiSi₃P₄ ends, before relaxing and in one cell of its face, in P₂, NiSi₃ at 1.3 Å, P₄ at 2.6 Å", "SrWO₄ ends, before relaxing and in one cell of its face, in O₂, SrW at 1.0 Å, O₂ at 2.0 Å, O₂ at 3.0 Å"], "other_endings": ["in the same DFT with NiSi₃P₄ ending in another arrangement of the same planes, which ranks 0.25 J/m² behind: valence offset −4.00 eV, conduction offset +1.04 eV, dipole −1.33 eV and work of separation 0.26 J/m²", "another pair of endings ties with the first, in this ranking or in the potential's alone, so its values could have come first"], "bonding": "shortest distance across 2.99 Å (O–P, the film's atom first); contacts within 1.17 times their covalent radii and 0.7 Å of both atoms' shortest: Sr–P 3.8 per nm² at 3.33–3.35 Å", "structure": {"cell_A": [[5.155, 0.0, 0.0], [0.0, 10.338, 0.0], [0.0, 0.0, 60.48]], "symbols": "P P Ni Si Si Si P P P P Ni Si Si Si P P P P Ni Si Si Si P P P P Ni Si Si Si P P P P Ni Si Si Si P P P P Ni Si Si Si P P P P Ni Si Si Si P P P P Ni Si Si Si P P P P Ni Si Si Si P P O O Sr W O O O O Sr W O O O O Sr W O O O O Sr W O O O O Sr W O O O O Sr W O O O O Sr W O O O O Sr W O O O O Sr W O O O O Sr W O O O O Sr W O O O O Sr W O O O O Sr W O O O O Sr W O O", "substrate_atoms": 72, "positions_from_the_learned_potential_A": [[1.7, 4.58, 7.62], [3.3, 6.23, 7.68], [0.87, 9.7, 9.35], [5.1, 5.34, 8.95], [2.26, 7.88, 9.02], [2.79, 2.78, 8.68], [4.04, 9.04, 10.01], [1.3, 1.42, 9.91], [3.86, 3.98, 10.29], [1.31, 6.38, 10.43], [2.6, 5.13, 11.6], [2.55, 10.32, 11.2], [5.15, 2.53, 11.41], [0.03, 7.82, 11.52], [1.3, 3.88, 12.71], [3.84, 6.44, 12.73], [1.31, 9.17, 12.78], [3.87, 1.19, 12.73], [0.0, 0.0, 14.02], [0.0, 5.17, 14.02], [2.58, 7.75, 14.02], [2.58, 2.58, 14.02], [3.91, 9.11, 15.26], [1.25, 1.23, 15.26], [3.82, 3.94, 15.35], [1.33, 6.4, 15.35], [2.58, 5.17, 16.6], [2.58, 0.0, 16.6], [5.15, 2.58, 16.6], [0.0, 7.75, 16.6], [1.33, 3.94, 17.84], [3.82, 6.4, 17.84], [1.25, 9.11, 17.93], [3.91, 1.23, 17.93], [0.0, 0.0, 19.17], [5.15, 5.17, 19.17], [2.58, 7.75, 19.17], [2.58, 2.58, 19.17], [3.91, 9.11, 20.42], [1.25, 1.23, 20.42], [3.82, 3.94, 20.5], [1.33, 6.4, 20.5], [2.58, 5.17, 21.75], [2.58, 0.0, 21.75], [0.0, 2.58, 21.75], [0.0, 7.75, 21.75], [1.33, 3.94, 23.0], [3.82, 6.4, 23.0], [1.25, 9.11, 23.08], [3.91, 1.23, 23.08], [0.0, 0.0, 24.33], [0.0, 5.17, 24.33], [2.58, 7.75, 24.33], [2.58, 2.58, 24.33], [3.86, 9.16, 25.61], [1.3, 1.17, 25.57], [3.83, 3.9, 25.62], [1.3, 6.46, 25.64], [2.59, 5.21, 26.75], [2.54, 0.01, 27.14], [0.01, 2.51, 26.84], [5.13, 7.81, 26.92], [1.31, 3.93, 27.91], [3.83, 6.39, 28.06], [1.27, 8.94, 28.42], [4.0, 1.29, 28.34], [0.83, 0.65, 29.01], [5.09, 5.02, 29.35], [2.8, 7.64, 29.68], [2.24, 2.43, 29.35], [3.27, 4.15, 30.59], [1.71, 5.78, 30.64], [0.65, 0.98, 52.86], [4.25, 3.74, 52.86], [2.46, 2.35, 51.88], [5.03, 4.94, 51.84], [3.75, 0.56, 50.87], [1.17, 4.14, 50.88], [1.13, 1.6, 49.8], [3.78, 3.11, 49.81], [2.45, 10.1, 48.8], [5.03, 2.35, 48.8], [4.29, 1.09, 47.79], [0.62, 3.61, 47.79], [3.21, 3.59, 46.73], [1.7, 1.11, 46.72], [5.03, 4.93, 45.69], [2.45, 2.35, 45.7], [1.19, 3.07, 44.68], [3.72, 1.63, 44.68], [3.72, 4.21, 43.62], [1.19, 0.49, 43.62], [5.03, 2.35, 42.6], [2.45, 4.94, 42.59], [1.7, 3.69, 41.57], [3.21, 1.0, 41.56], [0.63, 1.0, 40.54], [4.28, 3.69, 40.53], [2.45, 2.35, 39.5], [5.03, 4.94, 39.51], [3.77, 0.49, 38.48], [1.14, 4.22, 38.48], [1.11, 1.63, 37.41], [3.76, 3.07, 37.36], [2.46, 10.11, 36.44], [5.03, 2.35, 36.36], [4.26, 1.09, 35.36], [0.61, 3.63, 35.37], [3.21, 3.6, 34.21], [1.65, 1.06, 34.42], [5.05, 4.92, 33.28], [2.4, 2.26, 33.34], [1.07, 2.9, 32.36], [3.5, 1.36, 32.29], [0.65, 6.15, 52.86], [4.25, 8.91, 52.86], [2.46, 7.52, 51.88], [5.03, 10.11, 51.84], [3.75, 5.73, 50.87], [1.17, 9.31, 50.88], [1.13, 6.77, 49.8], [3.78, 8.28, 49.81], [2.45, 4.93, 48.8], [5.03, 7.52, 48.8], [4.29, 6.26, 47.79], [0.62, 8.78, 47.79], [3.21, 8.76, 46.73], [1.7, 6.28, 46.72], [5.03, 10.1, 45.69], [2.45, 7.52, 45.7], [1.19, 8.24, 44.68], [3.72, 6.8, 44.68], [3.72, 9.38, 43.62], [1.19, 5.66, 43.62], [5.03, 7.52, 42.6], [2.45, 10.1, 42.59], [1.7, 8.86, 41.57], [3.21, 6.17, 41.56], [0.63, 6.17, 40.54], [4.28, 8.86, 40.53], [2.45, 7.52, 39.5], [5.03, 10.1, 39.51], [3.77, 5.66, 38.48], [1.14, 9.38, 38.48], [1.15, 6.8, 37.37], [3.8, 8.25, 37.41], [2.46, 4.93, 36.36], [5.04, 7.52, 36.36], [4.32, 6.23, 35.38], [0.68, 8.76, 35.36], [3.3, 8.78, 34.49], [1.72, 6.26, 34.22], [5.04, 10.09, 33.32], [2.55, 7.6, 33.38], [1.5, 8.54, 32.31], [3.91, 6.99, 32.42]], "relaxed_positions_A": [[1.7, 4.58, 7.62], [3.3, 6.23, 7.68], [0.87, 9.7, 9.35], [5.1, 5.34, 8.95], [2.26, 7.88, 9.02], [2.79, 2.78, 8.68], [4.04, 9.04, 10.01], [1.3, 1.42, 9.91], [3.86, 3.98, 10.29], [1.31, 6.38, 10.43], [2.6, 5.13, 11.6], [2.55, 10.32, 11.2], [5.15, 2.53, 11.41], [0.03, 7.82, 11.52], [1.3, 3.88, 12.71], [3.84, 6.44, 12.73], [1.31, 9.17, 12.78], [3.87, 1.19, 12.73], [0.0, 0.0, 14.02], [0.0, 5.17, 14.02], [2.58, 7.75, 14.02], [2.58, 2.58, 14.02], [3.91, 9.11, 15.26], [1.25, 1.23, 15.26], [3.82, 3.94, 15.35], [1.33, 6.4, 15.35], [2.58, 5.17, 16.6], [2.58, 0.0, 16.6], [5.15, 2.58, 16.6], [0.0, 7.75, 16.6], [1.33, 3.94, 17.84], [3.82, 6.4, 17.84], [1.25, 9.11, 17.93], [3.91, 1.23, 17.93], [0.0, 0.0, 19.17], [5.15, 5.17, 19.17], [2.58, 7.75, 19.17], [2.58, 2.58, 19.17], [3.91, 9.11, 20.42], [1.25, 1.23, 20.42], [3.82, 3.94, 20.5], [1.33, 6.4, 20.5], [2.58, 5.17, 21.75], [2.58, 0.0, 21.75], [0.0, 2.58, 21.75], [0.0, 7.75, 21.75], [1.33, 3.94, 23.0], [3.82, 6.4, 23.0], [1.25, 9.11, 23.08], [3.91, 1.23, 23.08], [0.0, 0.0, 24.33], [0.0, 5.17, 24.33], [2.58, 7.75, 24.33], [2.58, 2.58, 24.33], [3.82, 9.18, 25.62], [1.3, 1.17, 25.56], [3.78, 3.97, 25.68], [1.34, 6.43, 25.63], [2.57, 5.29, 27.01], [2.52, 0.03, 27.18], [0.0, 2.52, 26.8], [5.18, 7.85, 26.83], [1.37, 3.76, 28.01], [4.21, 6.28, 28.1], [1.28, 8.85, 28.41], [4.11, 1.22, 28.3], [0.89, 0.51, 29.06], [5.16, 4.79, 29.48], [2.22, 6.78, 28.77], [2.32, 2.21, 29.41], [3.32, 3.99, 30.65], [1.79, 5.65, 30.69], [0.66, 0.97, 52.85], [4.26, 3.73, 52.85], [2.46, 2.34, 51.87], [5.04, 4.93, 51.83], [3.76, 0.55, 50.86], [1.17, 4.13, 50.87], [1.14, 1.59, 49.79], [3.79, 3.1, 49.8], [2.46, 10.09, 48.79], [5.04, 2.34, 48.79], [4.3, 1.08, 47.78], [0.63, 3.6, 47.78], [3.22, 3.58, 46.72], [1.71, 1.1, 46.71], [5.04, 4.92, 45.69], [2.46, 2.34, 45.69], [1.2, 3.06, 44.67], [3.73, 1.62, 44.67], [3.72, 4.2, 43.61], [1.2, 0.48, 43.61], [5.04, 2.34, 42.59], [2.46, 4.93, 42.59], [1.71, 3.68, 41.56], [3.22, 0.99, 41.56], [0.64, 0.99, 40.53], [4.29, 3.68, 40.52], [2.46, 2.34, 39.49], [5.04, 4.93, 39.5], [3.77, 0.48, 38.48], [1.15, 4.21, 38.48], [1.11, 1.6, 37.42], [3.77, 3.07, 37.38], [2.46, 10.09, 36.44], [5.03, 2.33, 36.36], [4.25, 1.07, 35.37], [0.64, 3.6, 35.38], [3.24, 3.56, 34.29], [1.62, 1.07, 34.46], [5.04, 4.92, 33.35], [2.41, 2.26, 33.39], [1.11, 2.95, 32.39], [3.5, 1.33, 32.34], [0.66, 6.14, 52.85], [4.26, 8.9, 52.85], [2.46, 7.51, 51.87], [5.04, 10.1, 51.83], [3.76, 5.72, 50.86], [1.17, 9.3, 50.87], [1.14, 6.76, 49.79], [3.79, 8.27, 49.8], [2.46, 4.92, 48.79], [5.04, 7.51, 48.79], [4.3, 6.25, 47.78], [0.63, 8.77, 47.78], [3.22, 8.75, 46.72], [1.71, 6.27, 46.71], [5.04, 10.09, 45.69], [2.46, 7.51, 45.69], [1.2, 8.23, 44.67], [3.73, 6.79, 44.67], [3.72, 9.37, 43.61], [1.2, 5.65, 43.61], [5.04, 7.51, 42.59], [2.46, 10.09, 42.59], [1.71, 8.85, 41.56], [3.22, 6.16, 41.56], [0.64, 6.16, 40.53], [4.29, 8.85, 40.52], [2.46, 7.51, 39.49], [5.04, 10.09, 39.5], [3.77, 5.65, 38.48], [1.15, 9.37, 38.48], [1.16, 6.78, 37.4], [3.81, 8.25, 37.43], [2.46, 4.93, 36.37], [5.05, 7.51, 36.39], [4.33, 6.21, 35.4], [0.68, 8.74, 35.37], [3.31, 8.75, 34.49], [1.76, 6.23, 34.19], [5.05, 10.05, 33.34], [2.58, 7.58, 33.35], [1.51, 8.52, 32.31], [3.95, 6.98, 32.39]], "largest_force_eV_per_A": 0.036}, "notes_on_the_results": {"known_limit": "An outer plane is only partly filled on NiSi₃P₄(100) (which keeps P₂ of a plane of P₄). Such a face's bare levels may be far from a real surface's, and so may the line-up where the crystals hardly bond. The comparison with measurements didn't count these among its partly filled polar planes. Where a line on other endings gives only their values, their warnings weren't printed. Such an ending may have a field, charge in its bands, next to no gap or rearranged atoms, as about half of those in a test of junctions did. Our DFT code often warns that a k-mesh, which is shifted off Γ, lacks the crystal's symmetry. For 107 bulk crystals with that warning, the HSE06 gaps were within 0.1 eV of VASP's. Its effect on the slabs is untested. ", "warnings": ["Alone, the slab of NiSi₃P₄ has states deep in its gap, as a face that isn't fully reconstructed does. Its bare levels, the dipole and the work may therefore be far from a real surface's.", "In the slab of SrWO₄, the elements' potentials have shifted from the bulk's by amounts that differ by 0.37 eV, and their mean places its edges.", "The joined cell has next to no gap in r²SCAN, so the offsets depend on how the states there are filled.", "The interface has rearranged, moving an atom of Si in NiSi₃P₄ by 1.3 Å. The work includes that, and another search could end elsewhere."]}, "run_times": ["structure search with the learned potential PET-MAD and D3 (156 atoms): 520 s on 16 vCPUs (AMD EPYC).", "r²SCAN+rVV10 potentials and edges of a bulk crystal in our DFT code, 2 runs (8 to 12 atoms): 6 to 7 s each on 16 vCPUs (AMD EPYC, Intel Xeon).", "HSE06 band edges of a bulk crystal in our DFT code, 2 runs (8 to 12 atoms): 8 to 15 s each on 16 vCPUs (AMD EPYC, Intel Xeon).", "r²SCAN+rVV10 relaxation of a slab in our DFT code, 5 runs (72 to 156 atoms): 68 to 541 s each on 16 vCPUs (AMD EPYC).", "r²SCAN+rVV10 single point of a slab in our DFT code, 5 runs (72 to 156 atoms): 43 to 137 s each on 16 vCPUs (AMD EPYC, Intel Xeon)."]}